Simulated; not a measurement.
{"formula": "Ce2US3", "space_group": "P-3m1", "property": "a calculation that gave no result", "of": {"calculation": "a core-hole calculation", "settings": {"element": "S"}}, "method": {"name": "a core-hole calculation in r²SCAN, for the crystal as relaxed in r²SCAN", "program": "VASP 6.6.1"}, "notes": ["The remaining notes are on the crystal's structure and ground state.", "r²SCAN leaves the 4f electron of trivalent Ce at the Fermi level, which can make an insulator a metal. A partly filled 4f shell has several states in r²SCAN, and a calculation can end in one that is up to 0.1 eV per atom above the lowest.", "A partly filled 5f shell has several states in r²SCAN, and a calculation can end in one that is up to 0.1 eV per atom above the lowest, with another gap and another ranking of the magnetic orders. In our tests, r²SCAN's volumes for metals with moments on uranium ran from 4% too small to 7% too large.", "DFT can miss strong correlation in the 5f bands of uranium, so the real states at the Fermi level may be quite different.", "r²SCAN can give a metal moments that are too large, or that the real one lacks, and can choose the wrong order."], "caution": "The crystal's structure or ground state is in some doubt; see the notes after the results.", "structure": {"cell": {"a": 4.071, "c": 9.84}, "sites": [["Ce", "2d", "1/3", "2/3", 0.3255], ["U", "1a", 0, 0, 0], ["S", "1b", 0, 0, 0.5], ["S", "2d", "1/3", "2/3", 0.8415]], "relaxed_in": "r²SCAN", "starting_structure": "a guess, made by putting other elements into another crystal's structure, and relaxing or resizing it with learned potentials"}, "ground_state": {"method": "r²SCAN", "program": "our DFT code", "energy_above_hull_meV_per_atom": 14, "magnetic_order": "ferrimagnetic", "kind_of_order_is_decided_in_this_method": false}, "notes_on_the_results": {"notes": ["The electrons did not reach self-consistency.", "The remaining notes are on the crystal's structure and ground state.", "The ground state's moments on uranium are the spins alone, without the orbital moments that spin–orbit coupling brings. The real moments on uranium, and their order, may be quite different, and in many such metals they vanish.", "The magnetic order is undecided, since the lowest states are too close to rank with confidence."]}, "run_times": {"this_calculation": ["VASP, r²SCAN ground state with its core levels (6 atoms, 576 k-points, spin-polarised): 15 min on 16 vCPUs (AMD EPYC).", "VASP, r²SCAN ΔSCF core-level binding energy from a ground state and a core-hole run, with its SCF unconverged (48 atoms, 3×3×3 k-mesh, spin-polarised): 11 h on 16 vCPUs (Intel Xeon).", "Together these used 182 vCPU-hours."]}}